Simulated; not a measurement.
{"material": "P6₃/mmc LiO(10-10) on Pnma Ca₂Ge(001)", "family": "junctions of semiconductors and insulators", "design": {"substrate": "Ca2Ge", "film": "LiO", "fit": 1}, "method": "One abrupt interface between two stoichiometric slabs in vacuum, at 0 K, with the film strained to the substrate. Indices are on the axes of each space group's standard setting. Each crystal was relaxed beforehand in r²SCAN+rVV10 in VASP. The learned potential PET-MAD ranked its faces and endings, and with D3 chose the arrangement, and but for magnetic metals and some other magnets set the film's thinning and inner displacements and each slab's far face, which DFT holds as they are. r²SCAN+rVV10 in our DFT code (PAW, 480 eV, dipole correction) relaxed up to 6 Å on each side of the interface, and the same atoms of each slab alone, for up to three pairs of endings. The values are those of the pair with the highest work of separation less the cost of its two cuts, which is the potential's less what the bare slabs gain in DFT. Band edges are those of the unstrained bulk crystals in HSE06, plus any spin–orbit shift from r²SCAN in VASP, lined up by the atoms' potentials in each slab's middle, and followed to the interface along any field there.", "check_against_measurements": {"summary": "The valence offsets were compared with published measurements on 103 pairs, whatever face was measured, and the conduction offsets on 40, many of them derived from measured gaps. They were 0.91 and 0.93 eV off (root mean square). Half of the valence offsets were within 0.38 eV, but 19 missed by over 1 eV, and the worst by 3.9 eV. Sorted afterwards, those with a face that is said to be made neutral by a partly filled plane, or with a warning of a field, did no better than predicting no change, and those with a gap of over 6 eV were about 1.2 eV off. The work and the dipole are unchecked. About a fifth of the library was added after this comparison: most of its magnets, ordered alloys and semimetals, every crystal of over 24 atoms, and those with Pr, Nd or a noble gas.", "properties": {"valence offset": {"bar": "missed, with a mean error in a change of 0.92 eV, against a bar of 0.35 and 1.76 for predicting no change", "least_change_taken_as_resolved": "0.95 eV"}, "conduction offset": {"bar": "missed, with a mean error in a change of 0.70 eV, against a bar of 0.35 and 1.42 for predicting no change", "least_change_taken_as_resolved": "0.95 eV"}}}, "warnings": ["Nothing tests how far the two crystals would react in time, or whether this interface could be grown. Other faces, endings or oxygen contents can give very different values."], "caution": "Some of these results are doubtful; see the notes after them.", "substrate": {"formula": "Ca2Ge", "space_group": "Pnma", "lattice_lengths_A": [7.615, 4.823, 8.999], "face": "(001)", "cells_in_the_ending": 1, "outer_planes_before_relaxing": "Ca, CaGe at 0.8 Å, CaGe at 2.4 Å", "on_the_relaxed_bare_face": "each element's outermost atom lies at a depth of 0.0 Å for Ca and 0.7 Å for Ge", "hse06_gap_eV": 0.69, "r2scan_rvv10_gap_without_spin_orbit_coupling_eV": 0.56, "spin_orbit_coupling_included": true, "bare_ionisation_energy_eV": 2.73, "bare_electron_affinity_eV": 2.03}, "film": {"formula": "LiO", "space_group": "P6_3/mmc", "lattice_lengths_A": [3.1, 3.1, 7.562], "face": "(10-10)", "cells_in_the_ending": 1, "outer_planes_before_relaxing": "Li, O₂ at 0.9 Å, Li₂ at 1.8 Å, LiO₂ at 2.7 Å", "on_the_relaxed_bare_face": "each element's outermost atom lies at a depth of 0.0 Å for Li and 0.7 Å for O", "note": "The lattice lengths are the unstrained crystal's, and the bare levels the strained film's.", "hse06_gap_eV": 4.36, "r2scan_rvv10_gap_without_spin_orbit_coupling_eV": 2.72, "spin_orbit_coupling_included": false, "bare_ionisation_energy_eV": 5.01, "bare_electron_affinity_eV": 0.65}, "fit": "3 cells of LiO(10-10) on 2 of Ca₂Ge(001), with [0001] along [100], in 73.5 Å² and 204 atoms; the film is strained by +3.7% and +0.7% in the plane and −0.9% along its normal", "values": {"valence_offset_eV": -2.62, "conduction_offset_eV": 1.05, "work_of_separation_J_per_m2": 2.13, "shortest_distance_across_A": 1.93, "interface_dipole_eV": -0.33, "alignment": "straddling (type I), with the lower conduction edge in Ca₂Ge and the higher valence edge in Ca₂Ge"}, "standard_errors": {}, "definitions": {"valence_offset_eV": "The film's valence edge less the substrate's.", "conduction_offset_eV": "The film's conduction edge less the substrate's.", "work_of_separation_J_per_m2": "The energy to part the interface into two relaxed slabs, with the film still strained.", "shortest_distance_across_A": "The shortest distance between an atom of the substrate and one of the film.", "interface_dipole_eV": "How far joining raises the film's levels against the substrate's, from where a common vacuum level puts them."}, "search": ["the learned potential PET-MAD, with D3's dispersion, relaxed 32 placings, and has a work of separation of 2.34 J/m² for this one", "Ca₂Ge ends, before relaxing and in one cell of its face, in Ca, CaGe at 0.8 Å, CaGe at 2.4 Å", "LiO ends, before relaxing and in one cell of its face, in Li, O₂ at 0.9 Å, Li₂ at 1.8 Å, LiO₂ at 2.7 Å"], "other_endings": [], "bonding": "shortest distance across 1.93 Å (O–Ge, the film's atom first); contacts within 1.17 times their covalent radii and 0.7 Å of both atoms' shortest: O–Ge 1.4 per nm² at 1.93 Å, O–Ca 13.6 per nm² at 2.11–2.51 Å, Li–Ge 1.4 per nm² at 2.66 Å, Li–Ca 4.1 per nm² at 2.68–2.86 Å", "structure": {"cell_A": [[0.0, 7.615, 0.0], [-9.646, 0.0, 0.0], [0.0, 0.0, 51.84]], "symbols": "Ca Ge Ca Ca Ge Ca Ca Ge Ca Ca Ge Ca Ca Ge Ca Ca Ge Ca Ca Ge Ca Ca Ge Ca Ca Ge Ca Ca Ge Ca Ca Ge Ca Ca Ge Ca Ca Ge Ca Ca Ge Ca Ca Ge Ca Ca Ge Ca Ca Ge Ca Ca Ge Ca Ca Ge Ca Ca Ge Ca Li O O Li Li Li O O Li O O Li Li Li O O Li O O Li Li Li O O Li O O Li Li Li O O Li O O Li Li Li O O Li O O Li Li O O Li Li O O Li Li Li O O Li O O Li Li Li O O Li O O Li Li Li O O Li O O Li Li Li O O Li O O Li Li Li O O Li O O Li Li O O Li Li O O Li Li Li O O Li O O Li Li Li O O Li O O Li Li Li O O Li O O Li Li Li O O Li O O Li Li Li O O Li O O Li Li O O Li", "substrate_atoms": 60, "positions_from_the_learned_potential_A": [[-1.21, 3.53, 6.69], [-3.62, 1.95, 7.35], [-3.63, 6.62, 7.35], [-1.21, 1.08, 8.85], [-1.21, 5.69, 8.97], [-3.62, 3.7, 9.74], [-3.61, 7.52, 11.02], [-1.21, 1.93, 11.7], [-1.21, 4.98, 11.94], [-3.62, 2.63, 13.31], [-3.62, 5.68, 13.55], [-1.21, 0.14, 14.23], [-1.21, 3.95, 15.52], [-3.62, 1.88, 16.2], [-3.62, 6.44, 16.44], [-1.21, 1.17, 17.81], [-1.21, 5.74, 18.05], [-3.62, 3.67, 18.73], [-3.62, 7.47, 20.02], [-1.21, 1.93, 20.7], [-1.21, 4.98, 20.94], [-3.62, 2.63, 22.31], [-3.62, 5.68, 22.55], [-1.22, 0.15, 23.33], [-1.25, 3.75, 24.57], [-3.54, 1.76, 25.25], [-3.66, 6.36, 25.63], [-1.0, 1.09, 27.53], [-1.17, 5.73, 27.07], [-3.23, 3.61, 28.09], [-6.03, 3.53, 6.69], [-8.44, 1.95, 7.35], [-8.45, 6.62, 7.35], [-6.03, 1.08, 8.85], [-6.04, 5.69, 8.97], [-8.44, 3.7, 9.74], [-8.44, 7.52, 11.02], [-6.03, 1.93, 11.7], [-6.03, 4.98, 11.94], [-8.44, 2.63, 13.31], [-8.44, 5.68, 13.55], [-6.03, 0.14, 14.23], [-6.03, 3.95, 15.52], [-8.44, 1.88, 16.2], [-8.44, 6.44, 16.44], [-6.03, 1.17, 17.81], [-6.03, 5.74, 18.05], [-8.44, 3.67, 18.73], [-8.44, 7.47, 20.02], [-6.03, 1.93, 20.7], [-6.03, 4.98, 20.94], [-8.44, 2.63, 22.31], [-8.44, 5.68, 22.55], [-6.0, 0.09, 23.34], [-5.97, 3.66, 24.66], [-8.55, 1.73, 25.04], [-8.4, 6.36, 25.39], [-6.3, 0.8, 27.24], [-6.06, 5.41, 26.97], [-8.52, 3.82, 27.58], [-2.3, 6.18, 45.15], [-0.7, 5.41, 44.48], [-0.7, 6.96, 44.48], [-2.32, 0.51, 43.5], [-2.33, 4.25, 43.49], [-3.92, 6.19, 42.69], [-3.92, 3.14, 42.74], [-3.92, 1.61, 42.74], [-2.31, 2.38, 41.87], [-2.31, 5.42, 41.85], [-2.31, 6.95, 41.85], [-3.92, 0.51, 40.96], [-3.93, 4.26, 40.95], [-2.32, 6.19, 40.08], [-2.32, 3.15, 40.06], [-2.32, 1.61, 40.06], [-0.71, 2.38, 39.19], [-0.71, 5.42, 39.21], [-0.71, 6.96, 39.21], [-2.32, 0.48, 38.31], [-2.32, 4.28, 38.31], [-3.92, 6.19, 37.42], [-3.92, 3.15, 37.4], [-3.92, 1.61, 37.4], [-2.32, 2.38, 36.53], [-2.32, 5.42, 36.55], [-2.32, 6.96, 36.55], [-3.92, 0.48, 35.65], [-3.92, 4.28, 35.65], [-2.32, 6.19, 34.76], [-2.32, 3.15, 34.74], [-2.32, 1.61, 34.74], [-0.7, 2.37, 33.87], [-0.7, 5.41, 33.89], [-0.74, 6.95, 33.87], [-2.38, 0.49, 33.02], [-2.29, 4.33, 33.03], [-3.99, 6.4, 32.18], [-3.77, 3.19, 32.28], [-3.82, 1.68, 32.04], [-2.27, 2.39, 31.27], [-2.22, 5.41, 31.18], [-2.52, 6.91, 31.14], [-1.14, 0.49, 30.53], [-0.71, 5.55, 29.89], [-0.95, 4.32, 28.36], [-2.04, 1.87, 29.37], [-0.62, 3.06, 29.76], [-5.52, 6.18, 45.15], [-3.91, 5.41, 44.48], [-3.91, 6.96, 44.48], [-5.54, 0.51, 43.5], [-5.54, 4.25, 43.49], [-7.14, 6.19, 42.69], [-7.14, 3.14, 42.74], [-7.14, 1.61, 42.74], [-5.53, 2.38, 41.87], [-5.53, 5.42, 41.85], [-5.53, 6.95, 41.85], [-7.14, 0.51, 40.96], [-7.14, 4.26, 40.95], [-5.53, 6.19, 40.08], [-5.53, 3.15, 40.06], [-5.53, 1.61, 40.06], [-3.92, 2.38, 39.19], [-3.92, 5.42, 39.21], [-3.92, 6.96, 39.21], [-5.53, 0.48, 38.31], [-5.53, 4.28, 38.31], [-7.14, 6.19, 37.42], [-7.14, 3.15, 37.4], [-7.14, 1.61, 37.4], [-5.53, 2.38, 36.53], [-5.53, 5.42, 36.55], [-5.53, 6.96, 36.55], [-7.14, 0.48, 35.65], [-7.14, 4.28, 35.65], [-5.53, 6.19, 34.76], [-5.53, 3.15, 34.74], [-5.53, 1.61, 34.74], [-3.92, 2.37, 33.94], [-3.91, 5.45, 33.89], [-3.93, 6.99, 33.95], [-5.67, 0.46, 33.07], [-5.54, 4.32, 33.06], [-7.25, 6.03, 32.03], [-7.03, 3.13, 32.12], [-7.04, 1.59, 32.11], [-5.37, 2.52, 31.4], [-5.42, 5.49, 31.24], [-5.7, 6.95, 31.5], [-4.77, 7.01, 29.89], [-3.85, 4.43, 30.88], [-4.76, 3.41, 29.65], [-5.61, 0.84, 29.24], [-3.97, 1.64, 29.78], [-8.73, 6.18, 45.15], [-7.13, 5.41, 44.48], [-7.13, 6.96, 44.48], [-8.75, 0.51, 43.5], [-8.76, 4.25, 43.49], [-0.71, 6.19, 42.69], [-0.71, 3.14, 42.74], [-0.71, 1.61, 42.74], [-8.75, 2.38, 41.87], [-8.74, 5.42, 41.85], [-8.74, 6.95, 41.85], [-0.71, 0.51, 40.96], [-0.71, 4.26, 40.95], [-8.75, 6.19, 40.08], [-8.75, 3.15, 40.06], [-8.75, 1.61, 40.06], [-7.14, 2.38, 39.19], [-7.14, 5.42, 39.21], [-7.14, 6.96, 39.21], [-8.75, 0.48, 38.31], [-8.75, 4.28, 38.31], [-0.71, 6.19, 37.42], [-0.71, 3.15, 37.4], [-0.71, 1.61, 37.4], [-8.75, 2.38, 36.53], [-8.75, 5.42, 36.55], [-8.75, 6.96, 36.55], [-0.71, 0.48, 35.65], [-0.71, 4.28, 35.65], [-8.75, 6.19, 34.76], [-8.75, 3.15, 34.74], [-8.75, 1.61, 34.74], [-7.14, 2.39, 33.9], [-7.14, 5.4, 33.85], [-7.21, 6.94, 33.9], [-8.77, 0.43, 32.97], [-8.77, 4.28, 32.96], [-0.71, 6.15, 32.12], [-0.61, 3.13, 31.9], [-0.63, 1.61, 32.07], [-8.57, 2.36, 31.34], [-8.82, 5.53, 31.08], [-8.97, 7.06, 31.06], [-7.07, 0.31, 30.42], [-5.96, 4.78, 29.61], [-8.27, 2.62, 29.51], [-8.43, 1.69, 28.33], [-6.32, 2.46, 29.39]], "relaxed_positions_A": [[-1.21, 3.53, 6.69], [-3.62, 1.95, 7.35], [-3.63, 6.62, 7.35], [-1.21, 1.08, 8.85], [-1.21, 5.69, 8.97], [-3.62, 3.7, 9.74], [-3.61, 7.52, 11.02], [-1.21, 1.93, 11.7], [-1.21, 4.98, 11.94], [-3.62, 2.63, 13.31], [-3.62, 5.68, 13.55], [-1.21, 0.14, 14.23], [-1.21, 3.95, 15.52], [-3.62, 1.88, 16.2], [-3.62, 6.44, 16.44], [-1.21, 1.17, 17.81], [-1.21, 5.74, 18.05], [-3.62, 3.67, 18.73], [-3.62, 7.47, 20.02], [-1.21, 1.93, 20.7], [-1.21, 4.98, 20.94], [-3.62, 2.63, 22.31], [-3.62, 5.68, 22.55], [-1.22, 0.14, 23.28], [-1.26, 3.74, 24.55], [-3.57, 1.76, 25.25], [-3.67, 6.37, 25.64], [-1.01, 1.05, 27.55], [-1.16, 5.67, 27.08], [-3.21, 3.57, 28.1], [-6.03, 3.53, 6.69], [-8.44, 1.95, 7.35], [-8.45, 6.62, 7.35], [-6.03, 1.08, 8.85], [-6.04, 5.69, 8.97], [-8.44, 3.7, 9.74], [-8.44, 7.52, 11.02], [-6.03, 1.93, 11.7], [-6.03, 4.98, 11.94], [-8.44, 2.63, 13.31], [-8.44, 5.68, 13.55], [-6.03, 0.14, 14.23], [-6.03, 3.95, 15.52], [-8.44, 1.88, 16.2], [-8.44, 6.44, 16.44], [-6.03, 1.17, 17.81], [-6.03, 5.74, 18.05], [-8.44, 3.67, 18.73], [-8.44, 7.47, 20.02], [-6.03, 1.93, 20.7], [-6.03, 4.98, 20.94], [-8.44, 2.63, 22.31], [-8.44, 5.68, 22.55], [-6.01, 0.08, 23.3], [-5.99, 3.65, 24.6], [-8.55, 1.68, 25.05], [-8.4, 6.31, 25.38], [-6.37, 0.69, 27.25], [-6.04, 5.3, 26.99], [-8.55, 3.78, 27.6], [-2.29, 6.18, 45.21], [-0.69, 5.41, 44.54], [-0.69, 6.95, 44.54], [-2.31, 0.51, 43.56], [-2.32, 4.24, 43.55], [-3.91, 6.18, 42.75], [-3.91, 3.14, 42.8], [-3.91, 1.61, 42.8], [-2.3, 2.38, 41.93], [-2.3, 5.42, 41.91], [-2.3, 6.95, 41.91], [-3.91, 0.5, 41.01], [-3.92, 4.25, 41.01], [-2.31, 6.19, 40.14], [-2.31, 3.15, 40.12], [-2.31, 1.61, 40.12], [-0.7, 2.38, 39.25], [-0.7, 5.41, 39.27], [-0.7, 6.96, 39.27], [-2.31, 0.47, 38.36], [-2.31, 4.28, 38.36], [-3.91, 6.19, 37.48], [-3.91, 3.15, 37.46], [-3.91, 1.61, 37.46], [-2.31, 2.38, 36.59], [-2.31, 5.41, 36.61], [-2.31, 6.96, 36.61], [-3.91, 0.47, 35.7], [-3.91, 4.28, 35.7], [-2.31, 6.19, 34.82], [-2.31, 3.15, 34.8], [-2.31, 1.61, 34.8], [-0.69, 2.36, 33.9], [-0.7, 5.41, 33.96], [-0.72, 6.95, 33.94], [-2.36, 0.49, 33.05], [-2.26, 4.31, 33.05], [-3.95, 6.37, 32.22], [-3.77, 3.18, 32.32], [-3.84, 1.67, 32.1], [-2.28, 2.37, 31.28], [-2.25, 5.41, 31.25], [-2.45, 6.92, 31.22], [-1.07, 0.48, 30.55], [-0.75, 5.51, 29.92], [-0.97, 4.29, 28.41], [-2.02, 1.82, 29.39], [-0.6, 3.03, 29.78], [-5.51, 6.18, 45.21], [-3.9, 5.41, 44.54], [-3.9, 6.95, 44.54], [-5.53, 0.51, 43.56], [-5.53, 4.24, 43.55], [-7.13, 6.18, 42.75], [-7.13, 3.14, 42.8], [-7.13, 1.61, 42.8], [-5.52, 2.38, 41.93], [-5.52, 5.42, 41.91], [-5.52, 6.95, 41.91], [-7.13, 0.5, 41.01], [-7.13, 4.25, 41.01], [-5.52, 6.19, 40.14], [-5.52, 3.15, 40.12], [-5.52, 1.61, 40.12], [-3.91, 2.38, 39.25], [-3.91, 5.41, 39.27], [-3.91, 6.96, 39.27], [-5.52, 0.47, 38.36], [-5.52, 4.28, 38.36], [-7.13, 6.19, 37.48], [-7.13, 3.15, 37.46], [-7.13, 1.61, 37.46], [-5.52, 2.38, 36.59], [-5.52, 5.41, 36.61], [-5.52, 6.96, 36.61], [-7.13, 0.47, 35.7], [-7.13, 4.28, 35.7], [-5.52, 6.19, 34.82], [-5.52, 3.15, 34.8], [-5.52, 1.61, 34.8], [-3.91, 2.37, 33.98], [-3.91, 5.45, 33.95], [-3.91, 6.98, 34.0], [-5.62, 0.47, 33.1], [-5.54, 4.32, 33.07], [-7.25, 6.05, 32.04], [-7.03, 3.12, 32.17], [-7.04, 1.59, 32.16], [-5.38, 2.52, 31.39], [-5.42, 5.5, 31.25], [-5.66, 6.95, 31.53], [-4.77, 6.98, 29.89], [-3.85, 4.42, 30.89], [-4.73, 3.38, 29.68], [-5.62, 0.8, 29.22], [-3.96, 1.59, 29.75], [-8.72, 6.18, 45.21], [-7.12, 5.41, 44.54], [-7.12, 6.95, 44.54], [-8.74, 0.51, 43.56], [-8.75, 4.24, 43.55], [-0.7, 6.18, 42.75], [-0.7, 3.14, 42.8], [-0.7, 1.61, 42.8], [-8.73, 2.38, 41.93], [-8.73, 5.42, 41.91], [-8.73, 6.95, 41.91], [-0.7, 0.5, 41.01], [-0.7, 4.25, 41.01], [-8.74, 6.19, 40.14], [-8.74, 3.15, 40.12], [-8.74, 1.61, 40.12], [-7.13, 2.38, 39.25], [-7.13, 5.41, 39.27], [-7.13, 6.96, 39.27], [-8.74, 0.47, 38.36], [-8.74, 4.28, 38.36], [-0.7, 6.19, 37.48], [-0.7, 3.15, 37.46], [-0.7, 1.61, 37.46], [-8.74, 2.38, 36.59], [-8.74, 5.41, 36.61], [-8.74, 6.96, 36.61], [-0.7, 0.47, 35.7], [-0.7, 4.28, 35.7], [-8.74, 6.19, 34.82], [-8.74, 3.15, 34.8], [-8.74, 1.61, 34.8], [-7.13, 2.39, 33.94], [-7.14, 5.41, 33.89], [-7.19, 6.94, 33.96], [-8.73, 0.43, 33.0], [-8.77, 4.31, 32.95], [-0.73, 6.17, 32.17], [-0.62, 3.13, 31.93], [-0.63, 1.61, 32.11], [-8.56, 2.37, 31.36], [-8.86, 5.52, 31.16], [-8.93, 7.06, 31.16], [-7.06, 0.35, 30.44], [-5.93, 4.77, 29.6], [-8.25, 2.57, 29.5], [-8.44, 1.66, 28.29], [-6.29, 2.47, 29.29]], "largest_force_eV_per_A": 0.038}, "notes_on_the_results": {"warnings": ["The joined cell has next to no gap in r²SCAN, so the offsets depend on how the states there are filled.", "The joined cell has rearranged, moving an atom of O in LiO by 2.1 Å, and another search could end elsewhere.", "The crystals have begun to react or mix, and the values include that. These atoms have lost at least half of their shortest bonds to their own crystal, and are bonded to the other: 1 O of LiO (from O to Ge), 3 O of LiO (from O to Ca) and 1 Li of LiO (from O to Ge)."]}, "run_times": ["structure search with the learned potential PET-MAD and D3 (204 atoms): 737 s on 16 vCPUs (AMD EPYC).", "r²SCAN+rVV10 potentials and edges of a bulk crystal in our DFT code, 2 runs (8 to 12 atoms): 4 to 6 s each on 16 vCPUs (AMD EPYC).", "HSE06 band edges of a bulk crystal in our DFT code, 2 runs (8 to 12 atoms): 3 to 10 s each on 16 vCPUs (AMD EPYC).", "r²SCAN+rVV10 relaxation of a slab in our DFT code, 3 runs (60 to 204 atoms): 65 to 528 s each on 16 vCPUs (AMD EPYC, Intel Xeon).", "r²SCAN+rVV10 single point of a slab in our DFT code, 3 runs (60 to 204 atoms): 61 to 330 s each on 16 vCPUs (Intel Xeon)."]}